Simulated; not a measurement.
{"material": "Pm-3m SrHg(100) on I-4 ZnGa₂Te₄(100)", "family": "metals on semiconductors and insulators", "design": {"substrate": "ZnGa2Te4", "film": "SrHg", "fit": 1}, "method": "One abrupt interface between two stoichiometric slabs in vacuum, at 0 K, with the film strained to the substrate. Indices are on the axes of each space group's standard setting. Each crystal was relaxed beforehand in r²SCAN+rVV10 in VASP. The learned potential PET-MAD ranked its faces and endings, and with D3 chose the arrangement, and but for magnetic metals and some other magnets set the film's thinning and inner displacements and each slab's far face, which DFT holds as they are. r²SCAN+rVV10 in our DFT code (PAW, 480 eV, dipole correction) relaxed up to 6 Å on each side of the interface, and the same atoms of each slab alone, for up to three pairs of endings. The values are those of the pair with the highest work of separation less the cost of its two cuts, which is the potential's less what the bare slabs gain in DFT. Band edges are those of the unstrained bulk crystals in HSE06, plus any spin–orbit shift from r²SCAN in VASP, lined up by the atoms' potentials in each slab's middle, and followed to the interface along any field there.", "check_against_measurements": {"summary": "The barriers were compared with published measurements on 249 pairs, whatever face was measured and with a pair's two barriers related by its measured gap, and were 0.45 eV off for electrons and 0.53 for holes (root mean square), with the largest misses on wide gaps. Their differences between two substrates under one metal beat predicting none, though for electrons only narrowly without the gaps of over 5 eV, but those between two metals on one substrate didn't: they were 0.44 eV off against 0.38, though 70% of those measured at 0.2 eV or more had the right sign. The works were compared with those of 62 pairs, mostly from liquid drops on ceramics or glass and then raised by 28% (the median by which the solid metals' calculated surface energies exceed their liquids' measured surface tensions), and were 0.76 J/m² too high on average, most of all on nitrides, SiC and diamond, and their differences were worse than predicting none (1.04 against 0.54 J/m²). The dipole is unchecked. Where two metals' barriers were calculated to differ by 0.65 eV or more, the measured difference was typically a third of that, so a ranking of metals is the calculation's, and may not hold in real contacts. The 25 electron barriers that were calculated at 0.6 eV or less, with 1.5 eV or more for holes, were 0.5 eV too low on average. About a fifth of the library was added after this comparison: most of its magnets, ordered alloys and semimetals, every crystal of over 24 atoms, and those with Pr, Nd or a noble gas. Eleven electron barriers with those metals, seven of them Cr's, were then 0.77 eV off, or 0.43 without Cr on BN, which was 2.2 eV too low. Three more were stopped unfinished.", "properties": {"electron barrier": {"bar": "missed, with an error in a change of substrate of 0.63 eV, against a bar of 0.40 and 1.31 for predicting no change", "least_change_taken_as_resolved": "0.65 eV"}, "hole barrier": {"bar": "missed, with an error in a change of substrate of 0.80 eV, against a bar of 0.40 and 1.71 for predicting no change", "least_change_taken_as_resolved": "0.8 eV"}}, "failed": {"a barrier's change between two metals on one substrate": "an error of 0.44 eV, against a bar of 0.40 and 0.38 for predicting no change", "work of separation": "an error in a change of 1.04 J/m², against a bar of 0.45 and 0.54 for predicting no change"}}, "known_limit": "Against measurements of liquid metals on crystals with a gap, this method's works of separation did worse than predicting no change. They are those of ideal, clean faces, and can be many times the measured ones, above all on diamond, SiC and nitrides. Our DFT code often warns that a k-mesh, which is shifted off Γ, lacks the crystal's symmetry. For 107 bulk crystals with that warning, the HSE06 gaps were within 0.1 eV of VASP's. Its effect on the slabs is untested.", "warnings": ["Nothing tests how far the two crystals would react in time, or whether this interface could be grown. Other faces, endings or oxygen contents can give very different values."], "caution": "Some of these results are doubtful; see the notes after them.", "substrate": {"formula": "ZnGa2Te4", "space_group": "I-4", "lattice_lengths_A": [5.977, 5.977, 11.822], "face": "(100)", "cells_in_the_ending": 1, "outer_planes_before_relaxing": "Te₂, ZnGa₂ at 1.6 Å, Te₄ at 3.1 Å (the cut goes through a plane of Te₄, and leaves it partly filled, with Te₂)", "on_the_relaxed_bare_face": "each element's outermost atom lies at a depth of 0.0 Å for Te, 1.5 Å for Ga and 2.0 Å for Zn", "hse06_gap_eV": 1.54, "r2scan_rvv10_gap_without_spin_orbit_coupling_eV": 1.39, "spin_orbit_coupling_included": true, "bare_ionisation_energy_eV": 5.7, "bare_electron_affinity_eV": 4.16}, "film": {"formula": "SrHg", "space_group": "Pm-3m", "lattice_lengths_A": [3.949, 3.949, 3.949], "face": "(100)", "cells_in_the_ending": 1, "outer_planes_before_relaxing": "Sr, Hg at 2.0 Å", "on_the_relaxed_bare_face": "each element's outermost atom lies at a depth of 0.0 Å for Sr and 1.9 Å for Hg", "note": "The lattice lengths are the unstrained crystal's, and the bare levels the strained film's.", "bare_work_function_eV": 2.97}, "fit": "9 cells of SrHg(100) on 2 of ZnGa₂Te₄(100), with [001] along [001], in 141.3 Å² and 166 atoms; the film is strained by +0.9% and −0.2% in the plane and −0.2% along its normal", "values": {"electron_barrier_eV": 0.71, "hole_barrier_eV": 0.83, "work_of_separation_J_per_m2": 1.14, "shortest_distance_across_A": 3.07, "interface_dipole_eV": -1.9}, "standard_errors": {}, "definitions": {"electron_barrier_eV": "The substrate's conduction edge less the Fermi level.", "hole_barrier_eV": "The Fermi level less the substrate's valence edge.", "work_of_separation_J_per_m2": "The energy to part the interface into two relaxed slabs, with the film still strained.", "shortest_distance_across_A": "The shortest distance between an atom of the substrate and one of the film.", "interface_dipole_eV": "How far joining raises the film's levels against the substrate's, from where a common vacuum level puts them."}, "search": ["the learned potential PET-MAD, with D3's dispersion, relaxed 32 placings of 2 pairs of endings, and has a work of separation of 1.27 J/m² for this one", "ZnGa₂Te₄ ends, before relaxing and in one cell of its face, in Te₂, ZnGa₂ at 1.6 Å, Te₄ at 3.1 Å (the cut goes through a plane of Te₄, and leaves it partly filled, with Te₂)", "SrHg ends, before relaxing and in one cell of its face, in Sr, Hg at 2.0 Å"], "other_endings": [], "bonding": "shortest distance across 3.07 Å (Sr–Ga, the film's atom first); contacts within 1.17 times their covalent radii and 0.7 Å of both atoms' shortest: Sr–Ga 2.1 per nm² at 3.07–3.44 Å, Sr–Te 10.6 per nm² at 3.15–3.82 Å", "structure": {"cell_A": [[0.0, 11.822, 0.0], [-11.955, 0.0, 0.0], [0.0, 0.0, 50.4]], "symbols": "Te Te Zn Ga Ga Te Te Te Te Zn Ga Ga Te Te Te Te Zn Ga Ga Te Te Te Te Zn Ga Ga Te Te Te Te Zn Ga Ga Te Te Te Te Zn Ga Ga Te Te Te Te Zn Ga Ga Te Te Te Te Zn Ga Ga Te Te Te Te Zn Ga Ga Te Te Te Te Zn Ga Ga Te Te Te Te Zn Ga Ga Te Te Te Te Zn Ga Ga Te Te Te Te Zn Ga Ga Te Te Te Te Zn Ga Ga Te Te Te Te Zn Ga Ga Te Te Te Te Zn Ga Ga Te Te Hg Sr Hg Sr Hg Sr Hg Sr Hg Sr Hg Sr Hg Sr Hg Sr Hg Sr Hg Sr Hg Sr Hg Sr Hg Sr Hg Sr Hg Sr Hg Sr Hg Sr Hg Sr Hg Sr Hg Sr Hg Sr Hg Sr Hg Sr Hg Sr Hg Sr Hg Sr Hg Sr", "substrate_atoms": 112, "positions_from_the_learned_potential_A": [[-1.44, 7.31, 7.32], [-4.54, 10.42, 7.41], [-2.61, 6.39, 9.35], [-3.36, 11.37, 9.41], [-0.04, 8.8, 8.83], [-4.56, 1.61, 10.42], [-1.4, 4.33, 10.44], [-1.49, 10.18, 10.68], [-4.48, 7.57, 10.68], [-11.95, 0.04, 12.06], [-11.95, 5.9, 12.05], [-2.97, 2.97, 12.06], [-1.58, 7.49, 13.45], [-4.38, 10.25, 13.46], [-4.58, 4.33, 13.64], [-1.41, 1.58, 13.65], [-2.99, 5.91, 15.04], [-2.99, 11.82, 15.04], [-0.0, 8.87, 15.04], [-4.57, 1.58, 16.44], [-1.39, 4.33, 16.45], [-1.6, 10.25, 16.62], [-4.4, 7.49, 16.64], [-0.0, 11.82, 18.03], [-0.0, 5.91, 18.03], [-2.99, 2.96, 18.03], [-1.58, 7.49, 19.43], [-4.38, 10.25, 19.44], [-4.58, 4.33, 19.61], [-1.41, 1.58, 19.63], [-2.99, 5.91, 21.02], [-2.99, 11.82, 21.02], [-0.0, 8.87, 21.02], [-4.57, 1.58, 22.41], [-1.39, 4.33, 22.43], [-1.6, 10.25, 22.6], [-4.4, 7.49, 22.62], [-0.0, 11.82, 24.01], [-0.0, 5.91, 24.01], [-2.99, 2.96, 24.01], [-1.58, 7.49, 25.4], [-4.38, 10.25, 25.42], [-4.58, 4.33, 25.59], [-1.41, 1.58, 25.61], [-2.98, 5.9, 27.01], [-3.01, 11.81, 26.97], [-11.91, 8.8, 27.02], [-4.44, 1.64, 28.44], [-1.39, 4.43, 28.55], [-1.6, 10.22, 28.61], [-4.37, 7.5, 28.62], [-6.29, 0.23, 29.4], [-6.61, 6.54, 29.96], [-2.89, 3.0, 30.33], [-4.92, 4.87, 31.73], [-0.63, 0.99, 31.83], [-7.42, 7.31, 7.32], [-10.52, 10.42, 7.41], [-8.59, 6.39, 9.35], [-9.34, 11.37, 9.41], [-6.01, 8.8, 8.83], [-10.54, 1.61, 10.42], [-7.38, 4.33, 10.44], [-7.47, 10.18, 10.68], [-10.46, 7.57, 10.68], [-5.97, 0.04, 12.06], [-5.97, 5.9, 12.05], [-8.95, 2.97, 12.06], [-7.56, 7.49, 13.45], [-10.36, 10.25, 13.46], [-10.56, 4.33, 13.64], [-7.39, 1.58, 13.65], [-8.97, 5.91, 15.04], [-8.97, 11.82, 15.04], [-5.98, 8.87, 15.04], [-10.55, 1.58, 16.44], [-7.37, 4.33, 16.45], [-7.57, 10.25, 16.62], [-10.37, 7.49, 16.64], [-5.98, 11.82, 18.03], [-5.98, 5.91, 18.03], [-8.97, 2.96, 18.03], [-7.56, 7.49, 19.43], [-10.36, 10.25, 19.44], [-10.56, 4.33, 19.61], [-7.39, 1.58, 19.63], [-8.97, 5.91, 21.02], [-8.97, 11.82, 21.02], [-5.98, 8.87, 21.02], [-10.55, 1.58, 22.41], [-7.37, 4.33, 22.43], [-7.57, 10.25, 22.6], [-10.37, 7.49, 22.62], [-5.98, 11.82, 24.01], [-5.98, 5.91, 24.01], [-8.97, 2.96, 24.01], [-7.56, 7.49, 25.4], [-10.36, 10.25, 25.42], [-10.56, 4.33, 25.59], [-7.39, 1.58, 25.61], [-9.0, 5.92, 27.03], [-8.95, 11.79, 26.95], [-5.91, 8.8, 26.98], [-10.47, 1.8, 28.16], [-7.17, 4.44, 28.25], [-7.64, 10.08, 28.54], [-10.47, 7.44, 28.75], [-0.12, 0.3, 29.41], [-0.56, 6.28, 30.27], [-8.77, 3.08, 29.76], [-9.31, 4.81, 31.71], [-7.98, 0.97, 31.32], [-0.82, 4.99, 43.08], [-2.81, 3.02, 41.21], [-0.82, 5.0, 39.27], [-2.82, 3.06, 37.31], [-0.92, 5.07, 35.25], [-2.85, 2.95, 33.4], [-0.82, 8.93, 43.08], [-2.81, 6.96, 41.21], [-0.82, 8.94, 39.27], [-2.78, 6.99, 37.25], [-0.77, 8.96, 35.25], [-2.82, 6.96, 32.93], [-0.82, 1.05, 43.08], [-2.81, 10.91, 41.21], [-0.82, 1.06, 39.27], [-2.85, 10.86, 37.32], [-0.84, 0.99, 35.59], [-2.64, 10.86, 33.43], [-8.79, 4.99, 43.08], [-10.78, 3.02, 41.21], [-8.79, 5.0, 39.27], [-10.79, 3.06, 37.39], [-8.82, 5.09, 35.47], [-10.86, 2.95, 33.7], [-8.79, 8.93, 43.08], [-10.78, 6.96, 41.21], [-8.79, 8.94, 39.27], [-10.8, 6.98, 37.28], [-8.79, 8.86, 35.23], [-11.01, 7.02, 33.23], [-8.79, 1.05, 43.08], [-10.78, 10.91, 41.21], [-8.79, 1.06, 39.27], [-10.76, 10.86, 37.3], [-8.76, 1.04, 35.55], [-10.4, 10.94, 33.28], [-4.8, 4.99, 43.08], [-6.79, 3.02, 41.21], [-4.8, 5.0, 39.27], [-6.77, 3.05, 37.33], [-4.77, 5.17, 35.33], [-6.91, 3.08, 33.51], [-4.8, 8.93, 43.08], [-6.79, 6.96, 41.21], [-4.8, 8.94, 39.27], [-6.78, 6.99, 37.26], [-4.74, 8.72, 35.12], [-7.03, 6.97, 33.09], [-4.8, 1.05, 43.08], [-6.79, 10.91, 41.21], [-4.8, 1.06, 39.27], [-6.77, 10.87, 37.32], [-4.75, 1.07, 35.39], [-6.58, 10.91, 33.55]], "relaxed_positions_A": [[-1.44, 7.31, 7.32], [-4.54, 10.42, 7.41], [-2.61, 6.39, 9.35], [-3.36, 11.37, 9.41], [-0.04, 8.8, 8.83], [-4.56, 1.61, 10.42], [-1.4, 4.33, 10.44], [-1.49, 10.18, 10.68], [-4.48, 7.57, 10.68], [-11.95, 0.04, 12.06], [-11.95, 5.9, 12.05], [-2.97, 2.97, 12.06], [-1.58, 7.49, 13.45], [-4.38, 10.25, 13.46], [-4.58, 4.33, 13.64], [-1.41, 1.58, 13.65], [-2.99, 5.91, 15.04], [-2.99, 11.82, 15.04], [0.0, 8.87, 15.04], [-4.57, 1.58, 16.44], [-1.39, 4.33, 16.45], [-1.6, 10.25, 16.62], [-4.4, 7.49, 16.64], [0.0, 11.82, 18.03], [0.0, 5.91, 18.03], [-2.99, 2.96, 18.03], [-1.58, 7.49, 19.43], [-4.38, 10.25, 19.44], [-4.58, 4.33, 19.61], [-1.41, 1.58, 19.63], [-2.99, 5.91, 21.02], [-2.99, 11.82, 21.02], [0.0, 8.87, 21.02], [-4.57, 1.58, 22.41], [-1.39, 4.33, 22.43], [-1.6, 10.25, 22.6], [-4.4, 7.49, 22.62], [0.0, 11.82, 24.01], [0.0, 5.91, 24.01], [-2.99, 2.96, 24.01], [-1.58, 7.49, 25.4], [-4.38, 10.25, 25.42], [-4.58, 4.33, 25.59], [-1.41, 1.58, 25.61], [-2.97, 5.91, 27.04], [-3.01, 11.81, 26.98], [-11.89, 8.78, 27.01], [-4.39, 1.63, 28.49], [-1.35, 4.43, 28.52], [-1.58, 10.21, 28.58], [-4.4, 7.47, 28.63], [-6.26, 0.26, 29.44], [-6.7, 6.6, 30.02], [-2.85, 3.07, 30.35], [-4.92, 4.95, 31.77], [-0.66, 1.0, 31.8], [-7.42, 7.31, 7.32], [-10.52, 10.42, 7.41], [-8.59, 6.39, 9.35], [-9.34, 11.37, 9.41], [-6.01, 8.8, 8.83], [-10.54, 1.61, 10.42], [-7.38, 4.33, 10.44], [-7.47, 10.18, 10.68], [-10.46, 7.57, 10.68], [-5.97, 0.04, 12.06], [-5.97, 5.9, 12.05], [-8.95, 2.97, 12.06], [-7.56, 7.49, 13.45], [-10.36, 10.25, 13.46], [-10.56, 4.33, 13.64], [-7.39, 1.58, 13.65], [-8.97, 5.91, 15.04], [-8.97, 11.82, 15.04], [-5.98, 8.87, 15.04], [-10.55, 1.58, 16.44], [-7.37, 4.33, 16.45], [-7.57, 10.25, 16.62], [-10.37, 7.49, 16.64], [-5.98, 11.82, 18.03], [-5.98, 5.91, 18.03], [-8.97, 2.96, 18.03], [-7.56, 7.49, 19.43], [-10.36, 10.25, 19.44], [-10.56, 4.33, 19.61], [-7.39, 1.58, 19.63], [-8.97, 5.91, 21.02], [-8.97, 11.82, 21.02], [-5.98, 8.87, 21.02], [-10.55, 1.58, 22.41], [-7.37, 4.33, 22.43], [-7.57, 10.25, 22.6], [-10.37, 7.49, 22.62], [-5.98, 11.82, 24.01], [-5.98, 5.91, 24.01], [-8.97, 2.96, 24.01], [-7.56, 7.49, 25.4], [-10.36, 10.25, 25.42], [-10.56, 4.33, 25.59], [-7.39, 1.58, 25.61], [-8.99, 5.91, 27.05], [-8.94, 11.78, 26.95], [-5.9, 8.79, 26.97], [-10.46, 1.78, 28.13], [-7.16, 4.46, 28.29], [-7.6, 10.1, 28.54], [-10.46, 7.44, 28.73], [-0.13, 0.32, 29.39], [-0.49, 6.22, 30.35], [-8.81, 3.11, 29.75], [-9.32, 4.86, 31.7], [-8.02, 1.0, 31.28], [-0.84, 4.98, 43.15], [-2.83, 3.02, 41.29], [-0.84, 4.99, 39.34], [-2.84, 3.04, 37.34], [-0.9, 5.01, 35.32], [-2.86, 2.98, 33.42], [-0.84, 8.92, 43.15], [-2.83, 6.96, 41.29], [-0.84, 8.93, 39.34], [-2.8, 7.0, 37.29], [-0.83, 8.98, 35.27], [-2.82, 6.96, 33.17], [-0.84, 1.04, 43.15], [-2.83, 10.9, 41.29], [-0.84, 1.05, 39.34], [-2.86, 10.87, 37.35], [-0.86, 0.99, 35.58], [-2.74, 10.89, 33.42], [-8.81, 4.98, 43.15], [-10.8, 3.02, 41.29], [-8.81, 4.99, 39.34], [-10.81, 3.04, 37.44], [-8.82, 5.05, 35.53], [-10.86, 2.95, 33.68], [-8.81, 8.92, 43.15], [-10.8, 6.96, 41.29], [-8.81, 8.93, 39.34], [-10.83, 6.98, 37.33], [-8.81, 8.9, 35.3], [-10.99, 6.99, 33.37], [-8.81, 1.04, 43.15], [-10.8, 10.9, 41.29], [-8.81, 1.05, 39.34], [-10.79, 10.87, 37.34], [-8.8, 1.04, 35.55], [-10.56, 10.89, 33.39], [-4.82, 4.98, 43.15], [-6.82, 3.02, 41.29], [-4.82, 4.99, 39.34], [-6.8, 3.03, 37.38], [-4.8, 5.09, 35.38], [-6.91, 3.09, 33.5], [-4.82, 8.92, 43.15], [-6.82, 6.96, 41.29], [-4.82, 8.93, 39.34], [-6.8, 7.0, 37.3], [-4.78, 8.84, 35.2], [-7.0, 7.01, 33.22], [-4.82, 1.04, 43.15], [-6.82, 10.9, 41.29], [-4.82, 1.05, 39.34], [-6.8, 10.88, 37.37], [-4.81, 1.09, 35.37], [-6.7, 10.93, 33.56]], "largest_force_eV_per_A": 0.022}, "notes_on_the_results": {"warnings": ["ZnGa₂Te₄'s bare levels, and so the dipole, are those of its partly filled plane, and may be far from a real surface's. So may the line-up, where the crystals hardly bond.", "The joined cell has rearranged, moving an atom of Te in ZnGa₂Te₄ by 1.4 Å, and another search could end elsewhere.", "The crystals have begun to react or mix, and the values include that. These atoms have lost at least half of their shortest bonds to their own crystal, and are bonded to the other: 1 Te of ZnGa₂Te₄ (from Ga to Sr)."]}, "run_times": ["structure search with the learned potential PET-MAD and D3 (166 atoms): 346 s on 16 vCPUs (AMD EPYC).", "r²SCAN+rVV10 potentials and edges of a bulk crystal in our DFT code (7 atoms): 7 s on 16 vCPUs (AMD EPYC).", "HSE06 band edges of a bulk crystal in our DFT code (7 atoms): 13 s on 16 vCPUs (AMD EPYC).", "r²SCAN+rVV10 relaxation of a slab in our DFT code, 2 runs (112 to 166 atoms): 361 to 962 s each on 16 vCPUs (AMD EPYC).", "r²SCAN+rVV10 single point of a slab in our DFT code (166 atoms): 352 s on 60 vCPUs (AMD EPYC).", "r²SCAN+rVV10 single point of a slab in our DFT code (112 atoms): 304 s on 16 vCPUs (AMD EPYC).", "r²SCAN+rVV10 relaxation of a slab in our DFT code (54 atoms): 146 s on 16 vCPUs (AMD EPYC).", "r²SCAN+rVV10 single point of a slab in our DFT code (54 atoms): 305 s on 16 vCPUs (AMD EPYC)."]}